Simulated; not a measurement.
{"formula": "Ba2PH", "space_group": "P2_1/c", "property": "band gap", "method": {"name": "HSE06, without phonons or spin–orbit coupling, but for the values that name the coupling", "program": "dft", "known_error": "In our tests on 150 semiconductors to which it gave 1 to 4 eV, HSE06 missed the measured gap by 0.3 eV on average, and was up to about 1 eV too narrow in ionic ones."}, "notes": ["Coordinates of k are in the reciprocal axes of the conventional cell."], "values": {"band_gap_eV": 1.79, "gap_type": "direct", "valence_top_at": "zone-boundary point k = (0.5, 0, 0)", "conduction_bottom_at": "zone-boundary point k = (0.5, 0, 0)", "least_direct_gap_eV": 1.79, "band_gap_with_spin_orbit_eV": 1.8}, "structure": {"cell": {"a": 7.656, "b": 8.421, "c": 7.456, "beta": 103.88}, "sites": [["Ba", "4e", 0.0743, 0.1223, 0.2667], ["Ba", "4e", 0.4182, 0.7379, 0.4804], ["P", "4e", 0.2986, 0.0591, 0.6903], ["H", "4e", 0.1411, 0.6578, 0.6334]], "relaxed_in": "r²SCAN+rVV10", "starting_structure": "a guess, made by putting other elements into another crystal's structure, and relaxing or resizing it with learned potentials"}, "ground_state": {"method": "r²SCAN+rVV10", "program": "dft", "energy_above_hull_meV_per_atom": 9, "band_gap_eV": 1.41, "magnetic_order": "none"}, "notes_on_the_results": {"notes": ["The gap with spin–orbit coupling is HSE06's, plus the 0.01 eV that the coupling adds to the gap in r²SCAN on this structure."]}, "run_times": {"this_property": ["HSE06 single point with band energies (16 atoms, 40 k-points, bands at 7 k-points): 20 s on 32 vCPUs (Intel Xeon).", "r²SCAN single point (16 atoms, 3×3×3 k-mesh): 8 s on 4 vCPUs (AMD EPYC).", "r²SCAN single point (16 atoms, 90 k-points): 10 s on 16 vCPUs (AMD EPYC).", "r²SCAN single point with band energies (16 atoms, 3×3×3 k-mesh, bands at 72 k-points): 12 s on 16 vCPUs (AMD EPYC).", "r²SCAN single point with band energies (16 atoms, 3×3×3 k-mesh, bands at 17 k-points): 9 s on 4 vCPUs (AMD EPYC).", "r²SCAN+SOC single point with band energies (16 atoms, 3×3×3 k-mesh, with a search for the band edges over many further k-points): 20 s on 16 vCPUs (AMD EPYC).", "Together these used 23 vCPU-minutes.", "Of these, the runs added for a study of the band edges with spin–orbit coupling (methods run: r²SCAN, r²SCAN+SOC) used 12 vCPU-minutes.", "A calculation may also rest on runs that weren't added for it."]}}